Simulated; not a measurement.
{"material": "P-62m TaN(11-20) on R3m GeTe(11-20)", "family": "metals on semiconductors and insulators", "design": {"substrate": "GeTe", "film": "TaN", "fit": 1}, "method": "One abrupt interface between two stoichiometric slabs in vacuum, at 0 K, with the film strained to the substrate. Indices are on the axes of each space group's standard setting. Each crystal was relaxed beforehand in r²SCAN+rVV10 in VASP. The learned potential PET-MAD ranked its faces and endings, and with D3 chose the arrangement, and but for magnetic metals and some other magnets set the film's thinning and inner displacements and each slab's far face, which DFT holds as they are. r²SCAN+rVV10 in our DFT code (PAW, 480 eV, dipole correction) relaxed up to 6 Å on each side of the interface, and the same atoms of each slab alone, for up to three pairs of endings. The values are those of the pair with the highest work of separation less the cost of its two cuts, which is the potential's less what the bare slabs gain in DFT. That pair's bare film is then compared, by its shape, with a table, made once beforehand, of the substrates that this library's calculations relaxed for the same cut of its face. Here the most like of them lies clearly above the lowest in a cell that tiles this one, of those with no more paired anions. So the film is also started from that lowest slab, strained to fit, and relaxed and run in the same way as the search's. It ends 0.30 J/m² lower, so the work of separation, the film's bare levels and the dipole are that film's. Band edges are those of the unstrained bulk crystals in HSE06, plus any spin–orbit shift, lined up by the atoms' potentials in each slab's middle, and followed to the interface along any field there. The spin–orbit shifts of GeTe are HSE06's own, on that build. They're how far the whole zone's edges move, against the mean potential, when the coupling is turned on.", "check_against_measurements": {"summary": "The barriers were compared with published measurements on 249 pairs, whatever face was measured and with a pair's two barriers related by its measured gap, and were 0.45 eV off for electrons and 0.53 for holes (root mean square), with the largest misses on wide gaps. Their differences between two substrates under one metal beat predicting none, though for electrons only narrowly without the gaps of over 5 eV, but those between two metals on one substrate didn't: they were 0.44 eV off against 0.38, though 70% of those measured at 0.2 eV or more had the right sign. The works were compared with those of 62 pairs, mostly from liquid drops on ceramics or glass and then raised by 28% (the median by which the solid metals' calculated surface energies exceed their liquids' measured surface tensions), and were 0.76 J/m² too high on average, most of all on nitrides, SiC and diamond, and their differences were worse than predicting none (1.04 against 0.54 J/m²). The dipole is unchecked. Where two metals' barriers were calculated to differ by 0.65 eV or more, the measured difference was typically a third of that, so a ranking of metals is the calculation's, and may not hold in real contacts. The 25 electron barriers that were calculated at 0.6 eV or less, with 1.5 eV or more for holes, were 0.5 eV too low on average. About a fifth of the library was added after this comparison: most of its magnets, ordered alloys and semimetals, every crystal of over 24 atoms, and those with Pr, Nd or a noble gas. Eleven electron barriers with those metals, seven of them Cr's, were then 0.77 eV off, or 0.43 without Cr on BN, which was 2.2 eV too low. Three more were stopped unfinished.", "properties": {"electron barrier": {"bar": "missed, with an error in a change of substrate of 0.63 eV, against a bar of 0.40 and 1.31 for predicting no change", "least_change_taken_as_resolved": "0.65 eV"}, "hole barrier": {"bar": "missed, with an error in a change of substrate of 0.80 eV, against a bar of 0.40 and 1.71 for predicting no change", "least_change_taken_as_resolved": "0.8 eV"}}, "failed": {"a barrier's change between two metals on one substrate": "an error of 0.44 eV, against a bar of 0.40 and 0.38 for predicting no change", "work of separation": "an error in a change of 1.04 J/m², against a bar of 0.45 and 0.54 for predicting no change"}}, "known_limit": "Against measurements of liquid metals on crystals with a gap, this method's works of separation did worse than predicting no change. They are those of ideal, clean faces, and can be many times the measured ones, above all on diamond, SiC and nitrides. Our DFT code often warns that a k-mesh, which is shifted off Γ, lacks the crystal's symmetry. For 107 bulk crystals with that warning, the HSE06 gaps were within 0.1 eV of VASP's. Its effect on the slabs is untested.", "warnings": ["Nothing tests how far the two crystals would react in time, or whether this interface could be grown. Other faces, endings or oxygen contents can give very different values."], "caution": "Some of these results are doubtful; see the notes after them.", "substrate": {"formula": "GeTe", "space_group": "R3m", "lattice_lengths_A": [4.177, 4.177, 10.751], "face": "(11-20)", "cells_in_the_ending": 1, "outer_planes_before_relaxing": "GeTe, GeTe at 2.1 Å", "on_the_relaxed_bare_face": "each element's outermost atom lies at a depth of 0.0 Å for Te and 0.2 Å for Ge", "hse06_gap_eV": 0.6, "r2scan_rvv10_gap_without_spin_orbit_coupling_eV": 0.55, "spin_orbit_coupling_included": true, "bare_ionisation_energy_eV": 4.68, "bare_electron_affinity_eV": 4.08}, "film": {"formula": "TaN", "space_group": "P-62m", "lattice_lengths_A": [5.193, 5.193, 2.905], "face": "(11-20)", "cells_in_the_ending": 1, "outer_planes_before_relaxing": "N₂, N at 0.5 Å, Ta₃ at 1.0 Å, N₂ at 2.6 Å", "on_the_relaxed_bare_face": "each element's outermost atom lies at a depth of 0.0 Å for N and 0.6 Å for Ta", "note": "The lattice lengths are the unstrained crystal's, and the bare levels the strained film's.", "bare_work_function_eV": 5.16}, "fit": "2 cells of TaN(11-20) on 2 of GeTe(11-20), with [0001] along [2-201], in 51.9 Å² and 104 atoms; the film is strained by +4.1% and −4.7% in the plane and +1.1% along its normal", "values": {"electron_barrier_eV": null, "hole_barrier_eV": null, "work_of_separation_J_per_m2": null, "shortest_distance_across_A": 2.03, "interface_dipole_eV": null}, "standard_errors": {"electron_barrier_eV": null, "hole_barrier_eV": null, "interface_dipole_eV": null}, "definitions": {"electron_barrier_eV": "The substrate's conduction edge less the Fermi level.", "hole_barrier_eV": "The Fermi level less the substrate's valence edge.", "work_of_separation_J_per_m2": "The energy to part the interface into two relaxed slabs, with the film still strained.", "shortest_distance_across_A": "The shortest distance between an atom of the substrate and one of the film.", "interface_dipole_eV": "How far joining raises the film's levels against the substrate's, from where a common vacuum level puts them.", "standard_errors": "Rough allowances for tied endings, a field in a slab, charge in r²SCAN's bands or a semimetal's gap on the k-mesh. They aren't statistical, and leave out the method's own error."}, "search": ["GeTe ends, before relaxing and in one cell of its face, in GeTe, GeTe at 2.1 Å", "TaN ends, before relaxing and in one cell of its face, in N₂, N at 0.5 Å, Ta₃ at 1.0 Å, N₂ at 2.6 Å"], "other_endings": [], "bonding": "shortest distance across 2.03 Å (N–Ge, the film's atom first); contacts within 1.17 times their covalent radii and 0.7 Å of both atoms' shortest: N–Ge 5.8 per nm² at 2.03–2.11 Å", "structure": {"cell_A": [[0.281, 6.002, 0.0], [-8.639, 0.0, 0.0], [0.0, 0.0, 48.0]], "symbols": "Ge Te Ge Te Ge Te Ge Te Ge Te Ge Te Ge Te Ge Te Ge Te Ge Te Ge Te Ge Te Ge Te Ge Te Ge Te Ge Te Ge Te Ge Te Ge Te Ge Te Ge Te Ge Te Ta Ta Ta N N N Ta Ta Ta N N N Ta Ta Ta N N N Ta Ta Ta N N N Ta Ta Ta N N N Ta Ta Ta N N N Ta Ta Ta N N N Ta Ta Ta N N N Ta Ta Ta N N N Ta Ta Ta N N N", "substrate_atoms": 44, "positions_from_the_learned_potential_A": [[-0.3, 0.07, 6.79], [-0.21, 2.76, 6.52], [-2.24, 2.94, 8.4], [-2.24, 5.78, 8.59], [-0.09, 0.08, 10.86], [-0.18, 2.79, 10.78], [-2.04, 2.99, 12.85], [-2.19, 5.79, 12.85], [0.26, 5.99, 14.94], [-0.17, 2.79, 14.94], [-2.04, 2.99, 17.02], [-2.19, 5.79, 17.02], [0.26, 5.99, 19.11], [-0.17, 2.79, 19.11], [-2.04, 2.99, 21.2], [-2.19, 5.79, 21.2], [-0.05, 0.09, 23.41], [-0.15, 2.86, 23.2], [-2.14, 3.13, 25.53], [-2.12, 5.98, 25.5], [-8.46, 0.74, 28.3], [-0.07, 3.25, 27.33], [-4.62, 0.07, 6.79], [-4.53, 2.76, 6.52], [-6.56, 2.94, 8.4], [-6.56, 5.78, 8.59], [-4.41, 0.08, 10.86], [-4.5, 2.79, 10.78], [-6.36, 2.99, 12.85], [-6.51, 5.79, 12.85], [-4.06, 5.99, 14.94], [-4.49, 2.79, 14.94], [-6.36, 2.99, 17.02], [-6.51, 5.79, 17.02], [-4.06, 5.99, 19.11], [-4.49, 2.79, 19.11], [-6.36, 2.99, 21.2], [-6.51, 5.79, 21.2], [-4.45, 0.09, 23.55], [-4.45, 2.86, 23.2], [-6.51, 3.12, 25.4], [-6.46, 5.96, 25.38], [-4.25, 0.52, 27.85], [-4.53, 3.12, 27.23], [-5.04, 4.03, 41.48], [-7.83, 5.52, 41.14], [-2.13, 5.55, 41.1], [-0.72, 4.04, 41.22], [-6.59, 4.01, 40.24], [-3.53, 4.06, 40.22], [-0.76, 4.03, 38.85], [-3.55, 5.53, 38.64], [-6.45, 5.54, 38.65], [-5.07, 4.04, 38.08], [-2.38, 4.03, 37.67], [-7.76, 4.04, 37.67], [-5.07, 4.04, 36.09], [-7.87, 5.53, 36.05], [-2.13, 5.54, 36.05], [-0.75, 4.04, 35.5], [-6.75, 4.02, 35.0], [-3.39, 4.06, 35.0], [-0.78, 4.04, 33.47], [-3.55, 5.55, 33.41], [-6.46, 5.54, 33.43], [-5.08, 4.04, 32.84], [-2.46, 4.02, 32.39], [-7.72, 4.03, 32.44], [-5.07, 4.04, 30.8], [-7.85, 5.5, 30.84], [-2.16, 5.52, 30.76], [-0.76, 4.05, 30.31], [-6.77, 4.01, 29.91], [-3.35, 4.1, 29.85], [-5.18, 1.03, 41.48], [-7.97, 2.52, 41.14], [-2.27, 2.55, 41.1], [-0.86, 1.04, 41.22], [-6.73, 1.01, 40.24], [-3.67, 1.06, 40.22], [-0.9, 1.03, 38.85], [-3.69, 2.53, 38.64], [-6.59, 2.54, 38.65], [-5.21, 1.04, 38.08], [-2.52, 1.03, 37.67], [-7.9, 1.04, 37.67], [-5.21, 1.04, 36.09], [-8.01, 2.53, 36.05], [-2.27, 2.54, 36.05], [-0.89, 1.04, 35.5], [-6.89, 1.01, 35.0], [-3.53, 1.06, 35.0], [-0.92, 1.04, 33.46], [-3.7, 2.54, 33.41], [-6.6, 2.53, 33.44], [-5.22, 1.04, 32.83], [-2.59, 1.04, 32.33], [-7.86, 1.06, 32.39], [-5.24, 1.04, 30.79], [-7.98, 2.56, 30.79], [-2.3, 2.58, 30.72], [-0.87, 1.04, 30.15], [-6.94, 1.01, 29.79], [-3.55, 1.04, 29.75]], "relaxed_positions_A": [[-0.3, 0.07, 6.79], [-0.21, 2.76, 6.52], [-2.24, 2.94, 8.4], [-2.24, 5.78, 8.59], [-0.09, 0.08, 10.86], [-0.18, 2.79, 10.78], [-2.04, 2.99, 12.85], [-2.19, 5.79, 12.85], [0.26, 5.99, 14.94], [-0.17, 2.79, 14.94], [-2.04, 2.99, 17.02], [-2.19, 5.79, 17.02], [0.26, 5.99, 19.11], [-0.17, 2.79, 19.11], [-2.04, 2.99, 21.2], [-2.19, 5.79, 21.2], [-0.04, 0.06, 23.37], [-0.18, 2.84, 23.24], [-2.08, 3.12, 25.52], [-2.13, 6.0, 25.5], [-8.42, 0.82, 28.31], [-0.0, 3.33, 27.3], [-4.62, 0.07, 6.79], [-4.53, 2.76, 6.52], [-6.56, 2.94, 8.4], [-6.56, 5.78, 8.59], [-4.41, 0.08, 10.86], [-4.5, 2.79, 10.78], [-6.36, 2.99, 12.85], [-6.51, 5.79, 12.85], [-4.06, 5.99, 14.94], [-4.49, 2.79, 14.94], [-6.36, 2.99, 17.02], [-6.51, 5.79, 17.02], [-4.06, 5.99, 19.11], [-4.49, 2.79, 19.11], [-6.36, 2.99, 21.2], [-6.51, 5.79, 21.2], [-4.43, 0.05, 23.53], [-4.46, 2.84, 23.21], [-6.42, 3.15, 25.38], [-6.47, 5.97, 25.34], [-4.27, 0.58, 27.9], [-4.52, 3.17, 27.27], [-5.05, 4.05, 41.45], [-7.84, 5.54, 41.1], [-2.14, 5.57, 41.07], [-0.73, 4.06, 41.18], [-6.6, 4.03, 40.2], [-3.54, 4.08, 40.18], [-0.77, 4.06, 38.81], [-3.56, 5.56, 38.6], [-6.46, 5.56, 38.61], [-5.08, 4.06, 38.05], [-2.39, 4.05, 37.63], [-7.77, 4.07, 37.64], [-5.08, 4.06, 36.06], [-7.88, 5.56, 36.02], [-2.14, 5.57, 36.02], [-0.76, 4.06, 35.47], [-6.76, 4.04, 34.96], [-3.4, 4.08, 34.96], [-0.77, 4.06, 33.43], [-3.56, 5.57, 33.39], [-6.46, 5.56, 33.41], [-5.08, 4.06, 32.84], [-2.47, 4.05, 32.38], [-7.7, 4.06, 32.41], [-5.08, 4.07, 30.8], [-7.86, 5.51, 30.82], [-2.18, 5.53, 30.75], [-0.76, 4.09, 30.3], [-6.78, 4.06, 29.88], [-3.36, 4.11, 29.85], [-5.19, 1.05, 41.45], [-7.98, 2.54, 41.1], [-2.28, 2.57, 41.07], [-0.87, 1.06, 41.18], [-6.74, 1.03, 40.2], [-3.68, 1.08, 40.18], [-0.91, 1.06, 38.81], [-3.7, 2.56, 38.6], [-6.6, 2.56, 38.61], [-5.22, 1.06, 38.05], [-2.53, 1.05, 37.63], [-7.91, 1.07, 37.64], [-5.22, 1.06, 36.06], [-8.02, 2.56, 36.02], [-2.28, 2.57, 36.02], [-0.9, 1.06, 35.47], [-6.9, 1.04, 34.96], [-3.54, 1.08, 34.96], [-0.91, 1.06, 33.41], [-3.69, 2.56, 33.39], [-6.6, 2.56, 33.41], [-5.23, 1.06, 32.82], [-2.6, 1.06, 32.32], [-7.85, 1.08, 32.37], [-5.26, 1.06, 30.78], [-7.99, 2.6, 30.78], [-2.32, 2.6, 30.73], [-0.86, 1.1, 30.11], [-6.95, 1.05, 29.76], [-3.54, 1.06, 29.73]], "largest_force_eV_per_A": 0.01}, "notes_on_the_results": {"warnings": ["The Fermi level has reached r²SCAN's own valence band, whose carriers hold it back, so the barriers are less sure. The edges are read just behind the relaxed atoms.", "The joined cell has rearranged, moving an atom of Ge in GeTe by 1.2 Å, and another search could end elsewhere.", "Alone, the slab of TaN has rearranged, moving an atom of Ta by 1.5 Å. Its bare levels are that slab's, and the work is measured against it.", "The joined cell is the search's own, and wasn't started again from the lower bare film, so it may not be the lowest. A lower one would have a higher work, and could have another line-up and dipole.", "The comparison with measurements had each search's own bare slabs and joined cell, so it doesn't test a work that is found this way.", "The comparison with measurements had no search of the whole zone, and took every spin–orbit shift from r²SCAN, so it doesn't test how the edges of GeTe are found here."], "why_null": "Values of work_of_separation_J_per_m2, electron_barrier_eV, hole_barrier_eV and interface_dipole_eV that aren't known to be sound are left out."}, "run_times": ["structure search with the learned potential PET-MAD and D3 (104 atoms): 177 s on 16 vCPUs (Intel Xeon).", "r²SCAN+rVV10 potentials and edges of a bulk crystal in our DFT code (2 atoms): 11 s on 16 vCPUs (AMD EPYC).", "HSE06 band edges of a bulk crystal in our DFT code (2 atoms): 11 s on 16 vCPUs (AMD EPYC).", "r²SCAN+rVV10 relaxation of a slab in our DFT code, 3 runs (44 to 104 atoms): 50 to 448 s each on 16 vCPUs (AMD EPYC, Intel Xeon).", "r²SCAN+rVV10 single point of a slab in our DFT code, 3 runs (44 to 104 atoms): 61 to 170 s each on 16 vCPUs (AMD EPYC, Intel Xeon).", "r²SCAN+rVV10 relaxation of the film that starts from the table's slab in our DFT code (60 atoms): 127 s on 16 vCPUs (Intel Xeon).", "r²SCAN+rVV10 single point of the film that starts from the table's slab in our DFT code (60 atoms): 97 s on 16 vCPUs (Intel Xeon).", "HSE06 band edges of GeTe, at listed points and over the zone, in our DFT code (2 atoms): 11 s on 16 vCPUs (AMD EPYC).", "HSE06 band edges of GeTe over the zone, without and with spin–orbit coupling, each started from r²SCAN, in our DFT code (2 atoms): 110 s on 16 vCPUs (Intel Xeon)."]}